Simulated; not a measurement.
{"property": "how strain changes a point defect's energies", "host": "diamond", "formula": "C", "defect": "Ag on a site of C", "symbol": "Ag_C", "method": "Plane-wave PAW DFT, in a supercell of 256 sites with one k-point away from Γ, Gaussian smearing of 0.01 eV and no symmetry, at 0 K and without vibrations, dispersion or spin–orbit coupling. Each charge starts from its own lowest site, structure and spin, which a search of many sites, rebonded shapes and random moves had found in r²SCAN and HSE06, without strain. Other low shapes or spins were tried again here, and any that came lower was taken. HSE06 relaxed the atoms to 0.005 eV/Å without strain, and to 0.01 at each strain of the series. DD-r²SCAN and r²SCAN each moved the atoms again, without strain. Each method has its own lattice and elastic constants, and its cutoff's middle is 390 eV in HSE06, 450 eV in DD-r²SCAN and 450 eV in r²SCAN. DD-r²SCAN is a dielectric-dependent global hybrid on r²SCAN, whose 17.3% of exact exchange is the inverse of r²SCAN's optical permittivity. G₀W₀ gives only the slope of the host's gap, on r²SCAN's orbitals and lattice and among 6×6×6 k-points. Each relaxed cell was searched for lower electronic states, with an open shell's net spin held. A strained one starts from the unstrained structure and magnetic order, so another form may come lower under strain. Dipoles come from the stress less the perfect supercell's, averaged over the defect's own symmetry. Charged formation energies have Kumagai and Oba's correction, with r²SCAN's static permittivity and its slope in the strain. Their dipoles take the band edge's own slope, in place of the program's estimated offset.", "known_error": "Against measurements, and as a share of their mean size, HSE06 missed the volumes of 12 dopants in Si, Ge, GaAs and diamond by 20% on average, the pressure shifts of 16 levels in Si, Ge, GaAs and InP by 19%, and the traceless dipoles of 6 defects in Si and diamond by 26%, with every clear sign right. Most of those levels' shifts are largely the band's own. No other host was checked, and so no oxide or nitride.", "definitions": "Strain and stress are positive in tension. The conventional cell's a lies along x and its b in the plane of x and y, and tensors are listed as xx, yy, zz, yz, xz and xy. The elastic dipole is minus the formation energy's slope in the strain, with the atoms' chemical potentials fixed. The relaxation volume is that energy's slope in the pressure, where 1 Å³ is 6.24 meV/GPa. It's the crystal's change of volume at a fixed number of sites. An atom's listed neighbours are only its nearest, and may leave out bonds that are over about a tenth longer. A charged defect's values depend on where its electrons go, and have the Fermi level tied to the valence band's top unless they name the conduction band. Where a strain splits either edge, dipoles and slopes take its mean, while the series takes the highest valence state and the lowest conduction one. Under biaxial strain the crystal is a film on the named plane with a free face, and under uniaxial stress a bar along the named direction with free sides, both by linear elasticity. Planes or directions that are alike in HSE06 are listed apart where another method tells them apart. They may be alike only by chance. Otherwise that method's state has less symmetry, or a slight distortion was averaged away in HSE06, and then which of them is singled out is arbitrary. Slopes are for the printed orientation under each equivalent plane or direction. The series takes at each sign the one that lowers the energy most, as if the defect could turn. Each charge is oriented and turned by itself, so the difference of two charges' printed slopes needn't be a level's.", "notes": ["At the charge +1: Another spin lay close in the search, so the spin is uncertain.", "At the charge -1: Another spin lay close in the search, so the spin is uncertain.", "By the search it can also take the charge -2 and +2, at which it wasn't strained.", "In r²SCAN the dipole of the charge -1 has other axes than in HSE06, so that state has turned or taken another distortion.", "At a biaxial strain of -1% in HSE06, the charge -1 may have changed its form, as its energy is 17 meV lower than the stresses account for.", "At a biaxial strain of +1% in HSE06, the charge -1 may have changed its form, as its energy is 45 meV lower than the stresses account for.", "At a uniaxial strain of +1% in HSE06, the charge -1 may have changed its form, as its energy is 47 meV lower than the stresses account for."], "host_crystal": {"space_group": "Fd-3m", "a_b_c_Å": {"HSE06": [3.545, 3.545, 3.545], "DD-r²SCAN": [3.546, 3.546, 3.546], "r²SCAN": [3.56, 3.56, 3.56]}, "volume_per_atom_Å3": {"HSE06": 5.57, "DD-r²SCAN": 5.57, "r²SCAN": 5.64}, "bulk_modulus_GPa": {"HSE06": 471, "DD-r²SCAN": 471, "r²SCAN": 451}, "elastic_constants_in_HSE06_GPa": {"C11": 1138, "C12": 137, "C44": 609}, "band_gap_eV": {"HSE06": 5.33, "DD-r²SCAN": 5.62, "r²SCAN": 4.36}, "gap_under_pressure_meV_per_GPa": {"HSE06": 5.3, "DD-r²SCAN": 5.4, "r²SCAN": 5.1, "G₀W₀": 6.2}, "dipole_to_add_per_unit_charge_for_the_conduction_band_in_HSE06_eV": [2.5, 2.5, 2.5, 0.0, 0.0, 0.0]}, "states": [{"charge": 1, "net_spin_μB": 2, "structure_in_HSE06": {"point_group_within_0.04_Å": "3m", "in_words": "One Ag has 4 C at 1.89 to 1.90 Å, and lies on a site of C, which in the perfect crystal has 4 neighbours at a mean 1.53 Å. The host's other largest moves are C by 0.38 Å, C by 0.38 Å and C by 0.38 Å. The largest moments, in μB, are 0.38 on Ag, 0.29 on C, 0.29 on C and 0.29 on C.", "nearest_atoms_Å": ["Ag 0.00 0.00 0.00", "C 1.09 -1.09 -1.09", "C -1.04 1.04 -1.18", "C -1.04 -1.18 1.04", "C 1.18 1.04 1.04"]}, "Bader_charges_and_volumes_in_HSE06": "Ag +0.57 e and 10.8 Å³", "elastic_dipole_eV": {"HSE06": [38.8, 38.8, 38.8, -4.8, 4.8, 4.8], "DD-r²SCAN": [39.3, 39.3, 39.3, -4.8, 4.8, 4.8], "r²SCAN": [38.4, 38.4, 38.4, -4.4, 4.4, 4.4]}, "relaxation_volume_Å3": {"HSE06": 13.2, "DD-r²SCAN": 13.4, "r²SCAN": 13.7}, "relaxation_volume_with_the_Fermi_level_at_the_conduction_band_Å3": {"HSE06": 14.0, "DD-r²SCAN": 14.2, "r²SCAN": 14.5}, "slopes_of_the_formation_energy": {"meV_per_%_of_biaxial_strain": {"(0 0 1), (0 1 0), (1 0 0)": {"HSE06": -682, "DD-r²SCAN": -699, "r²SCAN": -686}}, "meV_per_%_of_strain_under_uniaxial_stress": {"[1 1 0], [1 0 1], [0 1 -1]": {"HSE06": -386, "DD-r²SCAN": -394, "r²SCAN": -384}, "[1 -1 0], [1 0 -1], [0 1 1]": {"HSE06": -289, "DD-r²SCAN": -297, "r²SCAN": -294}}}}, {"charge": 0, "net_spin_μB": 3, "structure_in_HSE06": {"point_group_within_0.04_Å": "-43m", "in_words": "One Ag has 4 C at 1.89 Å, and lies on a site of C, which in the perfect crystal has 4 neighbours at a mean 1.53 Å. The host's other largest moves are C by 0.36 Å, C by 0.36 Å, C by 0.36 Å and C by 0.36 Å. The largest moments, in μB, are 0.63 on Ag, 0.30 on C, 0.30 on C and 0.30 on C.", "nearest_atoms_Å": ["Ag 0.00 0.00 0.00", "C 1.09 -1.09 -1.09", "C -1.09 1.09 -1.09", "C -1.09 -1.09 1.09", "C 1.09 1.09 1.09"]}, "Bader_charges_and_volumes_in_HSE06": "Ag +0.51 e and 10.9 Å³", "elastic_dipole_eV": {"HSE06": [40.1, 40.1, 40.1, 0.0, 0.0, 0.0], "DD-r²SCAN": [40.6, 40.6, 40.6, 0.0, 0.0, 0.0], "r²SCAN": [39.7, 39.7, 39.7, 0.0, 0.0, 0.0]}, "relaxation_volume_Å3": {"HSE06": 13.7, "DD-r²SCAN": 13.8, "r²SCAN": 14.1}, "slopes_of_the_formation_energy": {"meV_per_%_of_biaxial_strain": {"(0 0 1), (0 1 0), (1 0 0)": {"HSE06": -706, "DD-r²SCAN": -723, "r²SCAN": -708}}, "meV_per_%_of_strain_under_uniaxial_stress": {"[1 1 0], [1 -1 0], [1 0 -1], [0 1 1], [1 0 1], [0 1 -1]": {"HSE06": -349, "DD-r²SCAN": -358, "r²SCAN": -349}}}}, {"charge": -1, "net_spin_μB": 2, "structure_in_HSE06": {"point_group_within_0.04_Å": "3m", "in_words": "One Ag has 4 C at 1.88 to 1.90 Å, and lies on a site of C, which in the perfect crystal has 4 neighbours at a mean 1.53 Å. The host's other largest moves are C by 0.41 Å, C by 0.34 Å, C by 0.34 Å and C by 0.33 Å. The largest moments, in μB, are 0.47 on Ag, 0.27 on C, 0.25 on C and 0.25 on C.", "nearest_atoms_Å": ["Ag 0.00 0.00 0.00", "C 1.08 -1.08 -1.10", "C -1.12 1.13 -1.03", "C -1.13 -1.02 1.12", "C 1.02 1.13 1.12"]}, "Bader_charges_and_volumes_in_HSE06": "Ag +0.45 e and 10.9 Å³", "elastic_dipole_eV": {"HSE06": [41.6, 41.6, 41.6, 4.6, -4.6, -4.6], "DD-r²SCAN": [42.2, 42.2, 42.2, 4.7, -4.7, -4.7], "r²SCAN": [43.4, 36.4, 43.4, 0.0, -7.7, 0.0]}, "relaxation_volume_Å3": {"HSE06": 14.2, "DD-r²SCAN": 14.3, "r²SCAN": 14.6}, "relaxation_volume_with_the_Fermi_level_at_the_conduction_band_Å3": {"HSE06": 13.3, "DD-r²SCAN": 13.5, "r²SCAN": 13.8}, "slopes_of_the_formation_energy": {"meV_per_%_of_biaxial_strain": {"(0 0 1), (1 0 0)": {"HSE06": -732, "DD-r²SCAN": -750, "r²SCAN": -705}, "(0 1 0)": {"HSE06": -732, "DD-r²SCAN": -750, "r²SCAN": -791}}, "meV_per_%_of_strain_under_uniaxial_stress": {"[1 1 0], [0 1 -1]": {"HSE06": -316, "DD-r²SCAN": -324, "r²SCAN": -348}, "[1 -1 0], [0 1 1]": {"HSE06": -409, "DD-r²SCAN": -419, "r²SCAN": -348}, "[1 0 -1]": {"HSE06": -409, "DD-r²SCAN": -419, "r²SCAN": -468}, "[1 0 1]": {"HSE06": -316, "DD-r²SCAN": -324, "r²SCAN": -312}}}}], "levels": [{"transition": "(+1/0)", "above_the_valence_band_eV": {"HSE06": 1.45, "DD-r²SCAN": 1.55, "r²SCAN": 1.06}, "growth_of_its_distance_from_the_valence_band_meV_per_GPa": {"HSE06": 3, "DD-r²SCAN": 3, "r²SCAN": 3}, "growth_of_its_distance_from_the_conduction_band_meV_per_GPa": {"HSE06": 2, "DD-r²SCAN": 3, "r²SCAN": 2}}, {"transition": "(0/-1)", "above_the_valence_band_eV": {"HSE06": 3.37, "DD-r²SCAN": 3.58, "r²SCAN": 2.91}, "growth_of_its_distance_from_the_valence_band_meV_per_GPa": {"HSE06": 3, "DD-r²SCAN": 3, "r²SCAN": 3}, "growth_of_its_distance_from_the_conduction_band_meV_per_GPa": {"HSE06": 2, "DD-r²SCAN": 2, "r²SCAN": 2}}], "agreement_of_the_methods": "Each of the defect's volumes and slopes has 3 methods. Of the 16 that aren't close to zero, they agree on every sign, and their range is a median 3% of the largest size. They agree on the order of the charges' volumes.", "series_in_HSE06": {"hydrostatic_pressure": {"volume_change_%": [-1.5, 0.0, 1.5], "pressure_GPa": [7.27, 0.0, -6.85], "band_gap_eV": [5.365, 5.327, 5.29], "charge_+1": {"change_in_formation_energy_meV": [589, 0, -574], "the_same_at_the_conduction_band_meV": [627, 0, -611], "mean_distance_from_Ag_to_its_4_nearest_C_Å": [1.882, 1.89, 1.898]}, "charge_0": {"change_in_formation_energy_meV": [610, 0, -595], "mean_distance_from_Ag_to_its_4_nearest_C_Å": [1.884, 1.892, 1.9]}, "charge_-1": {"change_in_formation_energy_meV": [631, 0, -617], "mean_distance_from_Ag_to_its_4_nearest_C_Å": [1.883, 1.891, 1.898]}, "(+1/0)_above_the_valence_band_eV": [1.467, 1.446, 1.426], "(0/-1)_above_the_valence_band_eV": [3.392, 3.37, 3.348]}, "biaxial_strain_on_(0 0 1)_unless_another_is_named": {"strain_%": [-2.0, -1.0, 0.0, 1.0, 2.0], "stress_GPa": [-26.75, -12.89, 0.0, 11.97, 23.08], "volume_change_per_unit_strain": 1.76, "band_gap_eV": [5.068, 5.2, 5.327, 4.951, 4.59], "rise_of_the_valence_top_beyond_its_mean_slope_meV": [146, 69, 0, 130, 254], "what_spin–orbit_coupling_would_add_to_that_rise_meV": [0, 0, 0, -5, -5], "charge_+1": {"change_in_formation_energy_meV": [1457, 737, 0, -568, -1178], "the_same_at_the_conduction_band_meV": [1198, 610, 0, -944, -1915], "mean_distance_from_Ag_to_its_4_nearest_C_Å": [1.87, 1.88, 1.89, 1.898, 1.904]}, "charge_0": {"change_in_formation_energy_meV": [1428, 710, 0, -702, -1396], "mean_distance_from_Ag_to_its_4_nearest_C_Å": [1.874, 1.883, 1.892, 1.901, 1.911]}, "charge_-1": {"change_in_formation_energy_meV": [1140, 586, 0, -924, -1822], "mean_distance_from_Ag_to_its_4_nearest_C_Å": [1.872, 1.881, 1.891, 1.899, 1.908]}, "(+1/0)_above_the_valence_band_eV": [1.417, 1.419, 1.446, 1.313, 1.229], "(0/-1)_above_the_valence_band_eV": [3.082, 3.246, 3.37, 3.149, 2.943]}, "uniaxial_stress_along_[1 1 0]_unless_another_is_named": {"strain_%": [-1.0, 0.0, 1.0], "stress_GPa": [-12.67, 0.0, 11.93], "volume_change_per_unit_strain": 0.87, "band_gap_eV": [5.246, 5.327, 5.129], "rise_of_the_valence_top_beyond_its_mean_slope_meV": [52, 0, 63], "what_spin–orbit_coupling_would_add_to_that_rise_meV": [-4, 0, -4], "charge_+1": {"direction": ["[1 -1 0]", null, "[1 1 0]"], "change_in_formation_energy_meV": [326, 0, -324], "the_same_at_the_conduction_band_meV": [245, 0, -522], "mean_distance_from_Ag_to_its_4_nearest_C_Å": [1.885, 1.89, 1.894]}, "charge_0": {"change_in_formation_energy_meV": [348, 0, -350], "mean_distance_from_Ag_to_its_4_nearest_C_Å": [1.888, 1.892, 1.897]}, "charge_-1": {"direction": ["[1 1 0]", null, "[1 -1 0]"], "change_in_formation_energy_meV": [261, 0, -543], "mean_distance_from_Ag_to_its_4_nearest_C_Å": [1.886, 1.891, 1.894]}, "(+1/0)_above_the_valence_band_eV": [1.469, 1.446, 1.42], "(0/-1)_above_the_valence_band_eV": [3.283, 3.37, 3.177]}}, "run_times": ["r²SCAN relaxation and search for lower states of the perfect supercell, in the DFT code (256 atoms): 114 s on 8 vCPUs (AMD EPYC).", "r²SCAN relaxation, in the DFT code, 4 runs (256 atoms): 125 to 321 s each on 8 vCPUs (AMD EPYC, Intel Xeon).", "HSE06 relaxation and search for lower states of the perfect supercell, in the DFT code (256 atoms): 571 s on 8 vCPUs (AMD EPYC).", "HSE06 relaxation, in the DFT code, 4 runs (256 atoms): 15 to 30 s each on one H100.", "HSE06 relaxation and search for lower states, in the DFT code, 4 runs (256 atoms): 30 to 46 s each on one H100.", "HSE06 relaxations and searches for lower states under strain of the perfect supercell, in the DFT code, 2 runs (256 atoms): 35 to 40 s each on one H200.", "HSE06 relaxations and searches for lower states under strain of the perfect supercell, in the DFT code, 2 runs (256 atoms): 37 to 60 s each on one H100.", "HSE06 relaxations and searches for lower states under strain, in the DFT code, 3 runs (256 atoms): 127 to 195 s each on one H100.", "DD-r²SCAN relaxation and search for lower states of the perfect supercell, in the DFT code (256 atoms): 37 s on one H200.", "DD-r²SCAN relaxation and search for lower states, in the DFT code, 3 runs (256 atoms): 35 to 58 s each on one H100.", "r²SCAN relaxation and search for lower states, in the DFT code, 3 runs (256 atoms): 746 to 1,321 s each on 8 vCPUs (Intel Xeon)."]}